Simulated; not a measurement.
{"solid": "VZn3", "about": "A crystal that was calculated as a possible film or rival in conductors' atomic layer deposition. It may be unstable, or no solid at these temperatures. It was relaxed from a database's structure, with no shaking. No other forms were searched, so this needn't be the lowest or the usual one.", "method": "Plane-wave PAW DFT, with no Hubbard U or spin–orbit coupling. rev-vdW-DF2 made the structures, and the other functionals are single points on those. Each energy had a search for lower electronic states, and is extrapolated to no smearing. optB88-vdW is close kin to rev-vdW-DF2, so their agreement shows little, and RPBE has no dispersion, which leaves layered and molecular crystals strained or unbound. Every functional's thermal terms come from rev-vdW-DF2's harmonic phonons (by phonopy), at a fixed volume, with no electronic, magnetic or configurational entropy. Melting, sublimation and other changes of phase are ignored.", "lab_check": "This sort of solid hasn't been checked against measurements here.", "formation_in_eV_an_atom": {"from": "solid V and solid Zn", "static_energy": {"rev-vdW-DF2": -0.054, "r²SCAN+rVV10": -0.098, "optB88-vdW": -0.05, "RPBE": -0.035}, "agreement_on_that": "The methods agree on the sign, and range over 0.06 eV an atom, or 106% of their mean.", "enthalpy_at_298_K": {"rev-vdW-DF2": -0.052, "r²SCAN+rVV10": -0.096, "optB88-vdW": -0.048, "RPBE": -0.033}, "free_energy_at_200_°C": {"rev-vdW-DF2": -0.01, "r²SCAN+rVV10": -0.054, "optB88-vdW": -0.006, "RPBE": 0.008}, "free_energy_at_300_°C": {"rev-vdW-DF2": -0.001, "r²SCAN+rVV10": -0.045, "optB88-vdW": 0.003, "RPBE": 0.017}, "free_energy_at_400_°C": {"rev-vdW-DF2": 0.008, "r²SCAN+rVV10": -0.036, "optB88-vdW": 0.012, "RPBE": 0.026}}, "in_rev-vdW-DF2": {"space_group": "Pm-3m (221)", "volume_in_Å³_an_atom": 13.74, "shortest_distances_in_Å": {"V–Zn": 2.689, "Zn–Zn": 2.689}, "structure": {"cell": {"a_Å": 3.802, "b_Å": 3.802, "c_Å": 3.802, "alpha": 90.0, "beta": 90.0, "gamma": 90.0}, "fractional_positions": "V 0.0000 0.0000 0.0000; Zn 0.0000 0.5000 0.5000; Zn 0.5000 0.5000 0.0000; Zn 0.5000 0.0000 0.5000"}, "phonons": {"atoms_in_the_supercell": 36, "highest_in_cm⁻¹_with_no_LO–TO_splitting": 277, "zero_point_energy_in_eV_an_atom": 0.032, "entropy_at_298_K_in_J/K_a_mole_of_formula_units": 126.0}}, "moments_in_μB": {"r²SCAN+rVV10": {"largest_on_an_atom": 1.19, "net_a_formula_unit": 1.13}}, "doubts": ["Only collinear magnetic orders that fit this cell were searched."], "run_times": ["rev-vdW-DF2 relaxation of a crystal (4 atoms): 8 s on 16 vCPUs (AMD EPYC).", "rev-vdW-DF2 single point, with a search for lower electronic states (4 atoms): 11 s on 16 vCPUs (Intel Xeon).", "r²SCAN+rVV10 single point, with a search for lower electronic states (4 atoms): 28 s on 16 vCPUs (Intel Xeon).", "optB88-vdW single point, with a search for lower electronic states (4 atoms): 18 s on 16 vCPUs (Intel Xeon).", "RPBE single point, with a search for lower electronic states (4 atoms): 9 s on 16 vCPUs (AMD EPYC).", "rev-vdW-DF2 forces for phonopy's finite displacements, in the DFT code (36 atoms): 41 s on 16 vCPUs (AMD EPYC)."]}